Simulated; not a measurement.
{"formula": "Ba2CaH6", "space_group": "P-3m1", "property": "orbital make-up of the electronic states", "method": {"name": "r²SCAN, with Löwdin's projections of the states", "program": "our DFT code", "known_error": "In our tests on 61 crystals, our DFT code and VASP agreed within 0.05 eV on a centre and 1 point on a share nine times in ten, but another choice of orbitals often changes a share by 10 to 60% of itself, and typically moves a centre by 0.1 eV, or by 0.3 for an early metal's d and 0.7 for a metal's p."}, "notes": ["Our DFT code projects the states on free atoms' orbitals, made orthogonal by Löwdin's method, and our own script averages over energy, so counts and shares are approximate.", "A shell's centre is the mean energy of the middle 80% of its filled states, over all its element's atoms, and its marks are the means around their 10% and 90% points. Its count includes its share of the bonds, so a formally empty shell has one too.", "Energies are from the valence-band top, and states are counted down to −12 eV, or −17 for Ba 5p. A shell may have gaps between its marks, so its centre is a mean and needn't be a level. Weight in a distant band can pull a mark far out, and the centre too.", "The shares of the highest filled and the lowest empty state are means over any states that are degenerate with them. Those within 0.3 eV can differ, since a flatter band nearby can outweigh that state.", "The rest of the states lies in shells that aren't named, such as most elements' outer s, or in no orbital, as between the atoms. Most metals' empty p shells aren't projected on, so their neighbours' counts and shares take in part of that weight.", "The empty d shells of Ba and Ca are projected on for the shares, and not for the counts.", "The d shells of Ba and Ca are wide enough to take in part of the neighbours' states, so their weight in the filled states can be too high.", "These states are calculated without spin–orbit coupling, which would split Ba 5p.", "The remaining notes are on the crystal's structure and ground state.", "The gap in r²SCAN is typically 20 to 30% too narrow, by our tests."], "structure": {"cell": {"a": 6.181, "c": 4.396}, "sites": [["Ba", "2d", "1/3", "2/3", 0.2695], ["Ca", "1a", 0, 0, 0], ["H", "6i", 0.1839, 0.8161, 0.7624]], "relaxed_in": "r²SCAN", "starting_structure": "a guess, made by putting other elements into another crystal's structure, and relaxing or resizing it with learned potentials"}, "values": {"filled_shells": {"Ba 5p": {"electrons_per_atom": 6.0, "centre_eV": -12.46, "lower_mark_eV": -12.8, "upper_mark_eV": -12.2}, "H 1s": {"electrons_per_atom": 1.6, "centre_eV": -1.89, "lower_mark_eV": -2.9, "upper_mark_eV": -1.0}}, "shares_within_0.3_eV_of_the_valence_band_top_percent": {"H 1s": 88, "Ba 5d": 7, "Ca 3d": 1, "the rest": 3}, "shares_within_0.3_eV_of_the_conduction_band_bottom_percent": {"Ba 5d": 53, "Ca 3d": 31, "H 1s": 3, "the rest": 13}, "shares_of_the_highest_filled_state_percent": {"H 1s": 96, "Ba 5d": 1, "the rest": 3}, "shares_of_the_lowest_empty_state_percent": {"Ba 5d": 55, "Ca 3d": 29, "H 1s": 2, "the rest": 15}}, "ground_state": {"method": "r²SCAN", "program": "our DFT code", "energy_above_hull_meV_per_atom": 46, "magnetic_order": "none"}, "notes_on_the_results": {"notes": ["The highest energy at which Ba 5p holds most of the states is −12.04 eV, and the next band begins 7.50 eV above that."]}, "run_times": {"this_property": ["Our DFT code, r²SCAN single point with density of states, 2 runs (9 atoms, 150 k-points, 1,573-point k-mesh for the density of states): 9 s each on 16 vCPUs (Intel Xeon).", "Of these, the runs added for the analysis of the shells (methods run: r²SCAN) used 2.4 vCPU-minutes.", "Of these, the runs added for the analysis of the band edges (methods run: r²SCAN) used 2.4 vCPU-minutes.", "A calculation may also rest on runs that weren't added for it."]}}